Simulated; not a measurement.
{"material": "Fm-3m PbSe(100) on P4₃2₁2 Y₂Ge₂O₇(001)", "family": "junctions of semiconductors and insulators", "design": {"substrate": "Y2Ge2O7", "film": "PbSe", "fit": 1}, "method": "One abrupt interface between two stoichiometric slabs in vacuum, at 0 K, with the film strained to the substrate. Indices are on the axes of each space group's standard setting. Each crystal was relaxed beforehand in r²SCAN+rVV10 in VASP. The learned potential PET-MAD ranked its faces and endings, and with D3 chose the arrangement, and but for magnetic metals and some other magnets set the film's thinning and inner displacements and each slab's far face, which DFT holds as they are. r²SCAN+rVV10 in our DFT code (PAW, 480 eV, dipole correction) relaxed up to 6 Å on each side of the interface, and the same atoms of each slab alone, for up to three pairs of endings. The values are those of the pair with the highest work of separation less the cost of its two cuts, which is the potential's less what the bare slabs gain in DFT. A further search with PET-MAD and D3 then tried Y₂Ge₂O₇(001) with another cut, which needs a doubled cell. Its best pair of endings was relaxed in the same way, with its next if that was within 0.5 J/m², unless the potential put them over 1.5 J/m² behind the first search's best. They're ranked against single points of the first search's leading pair on that build, whose relaxed bare film they use where they share it. In that ranking the cuts' costs are from the bare slabs' DFT energies, with the potential's allowance for one face of a slab having relaxed more than the other. Any lead of under 0.4 J/m² then counts as a tie. Band edges are those of the unstrained bulk crystals in HSE06, plus any spin–orbit shift, lined up by the atoms' potentials in each slab's middle, and followed to the interface along any field there. The spin–orbit shifts of PbSe are HSE06's own, on that build. They're how far the whole zone's edges move, against the mean potential, when the coupling is turned on. The spin–orbit shifts of Y₂Ge₂O₇ are from r²SCAN in VASP.", "check_against_measurements": {"summary": "The valence offsets were compared with published measurements on 103 pairs, whatever face was measured, and the conduction offsets on 40, many of them derived from measured gaps. They were 0.91 and 0.93 eV off (root mean square). Half of the valence offsets were within 0.38 eV, but 19 missed by over 1 eV, and the worst by 3.9 eV. Sorted afterwards, those with a face that is said to be made neutral by a partly filled plane, or with a warning of a field, did no better than predicting no change, and those with a gap of over 6 eV were about 1.2 eV off. The work and the dipole are unchecked. About a fifth of the library was added after this comparison: most of its magnets, ordered alloys and semimetals, every crystal of over 24 atoms, and those with Pr, Nd or a noble gas.", "properties": {"valence offset": {"bar": "missed, with a mean error in a change of 0.92 eV, against a bar of 0.35 and 1.76 for predicting no change", "least_change_taken_as_resolved": "0.95 eV"}, "conduction offset": {"bar": "missed, with a mean error in a change of 0.70 eV, against a bar of 0.35 and 1.42 for predicting no change", "least_change_taken_as_resolved": "0.95 eV"}}}, "known_limit": "Our DFT code often warns that a k-mesh, which is shifted off Γ, lacks the crystal's symmetry. For 107 bulk crystals with that warning, the HSE06 gaps were within 0.1 eV of VASP's. Its effect on the slabs is untested.", "warnings": ["Only those faces of Y₂Ge₂O₇ that have small cells were tried, so it may have one of lower energy.", "Nothing tests how far the two crystals would react in time, or whether this interface could be grown. Other faces, endings or oxygen contents can give very different values."], "caution": "Some of these results are doubtful; see the notes after them.", "substrate": {"formula": "Y2Ge2O7", "space_group": "P4_32_12", "lattice_lengths_A": [6.799, 6.799, 12.379], "face": "(001)", "cells_in_the_ending": 2, "outer_planes_before_relaxing": "O, O₂ at 0.6 Å, O₂ at 0.9 Å, Y₄Ge₄O₄ at 1.5 Å", "on_the_relaxed_bare_face": "each element's outermost atom lies at a depth of 0.0 Å for O, 1.1 Å for Ge and 1.1 Å for Y", "hse06_gap_eV": 5.83, "r2scan_rvv10_gap_without_spin_orbit_coupling_eV": 4.65, "spin_orbit_coupling_included": true, "bare_ionisation_energy_eV": 8.78, "bare_electron_affinity_eV": 2.95}, "film": {"formula": "PbSe", "space_group": "Fm-3m", "lattice_lengths_A": [6.145, 6.145, 6.145], "face": "(100)", "cells_in_the_ending": 1, "outer_planes_before_relaxing": "PbSe, PbSe at 3.1 Å", "on_the_relaxed_bare_face": "each element's outermost atom lies at a depth of 0.0 Å for Se and 0.1 Å for Pb", "note": "The lattice lengths are the unstrained crystal's, and the bare levels the strained film's.", "hse06_gap_eV": 0.15, "r2scan_rvv10_gap_without_spin_orbit_coupling_eV": 0.57, "spin_orbit_coupling_included": true, "bare_ionisation_energy_eV": 4.5, "bare_electron_affinity_eV": 4.35}, "fit": "5 cells of PbSe(100) on 2 of Y₂Ge₂O₇(001), with [031] along [110], in 92.5 Å² and 212 atoms; the film is strained by −1.0% and −1.0% in the plane and +0.5% along its normal", "values": {"valence_offset_eV": 3.26, "conduction_offset_eV": -2.42, "work_of_separation_J_per_m2": 0.65, "shortest_distance_across_A": 2.21, "interface_dipole_eV": -1.02, "alignment": "straddling (type I), with the lower conduction edge in PbSe and the higher valence edge in PbSe"}, "standard_errors": {}, "definitions": {"valence_offset_eV": "The film's valence edge less the substrate's.", "conduction_offset_eV": "The film's conduction edge less the substrate's.", "work_of_separation_J_per_m2": "The energy to part the interface into two relaxed slabs, with the film still strained.", "shortest_distance_across_A": "The shortest distance between an atom of the substrate and one of the film.", "interface_dipole_eV": "How far joining raises the film's levels against the substrate's, from where a common vacuum level puts them."}, "search": ["the learned potential PET-MAD, with D3's dispersion, relaxed 32 placings in its first search and 32 more in its further one, and has a work of separation of 0.68 J/m² for the reported placing", "Y₂Ge₂O₇(001) is made neutral by a partly filled outer plane, and ends, before relaxing and in 2 cells of its face, in O, O₂ at 0.6 Å, O₂ at 0.9 Å, Y₄Ge₄O₄ at 1.5 Å", "PbSe ends, before relaxing and in one cell of its face, in PbSe, PbSe at 3.1 Å"], "other_endings": null, "bonding": "shortest distance across 2.21 Å (Pb–O, the film's atom first); contacts within 1.17 times their covalent radii and 0.7 Å of both atoms' shortest: Pb–O 2.2 per nm² at 2.21–2.45 Å, Se–Ge 1.1 per nm² at 2.41 Å, Se–Y 2.2 per nm² at 3.36–3.49 Å", "structure": {"cell_A": [[6.799, 6.799, 0.0], [-6.799, 6.799, 0.0], [0.0, 0.0, 56.0]], "symbols": "O O O O O Y Y Ge Ge O O O O Ge Ge Y Y O O O O O O O O O O Y Y Ge Ge O O O O Ge Ge Y Y O O O O O O O O O O Y Y Ge Ge O O O O Ge Ge Y Y O O O O O O O O O O Y Y Ge Ge O O O O Ge Ge Y Y O O O O O O O O O O Y Y Ge Ge O O O O Ge Ge Y Y O O O O O O O O O O Y Y Ge Ge O O O O Ge Ge Y Y O O O O O Pb Se Pb Se Pb Se Pb Se Pb Se Pb Se Pb Se Pb Se Pb Se Pb Se Pb Se Pb Se Pb Se Pb Se Pb Se Pb Se Pb Se Pb Se Pb Se Pb Se Pb Se Pb Se Pb Se Pb Se Pb Se Pb Se Pb Se Pb Se Pb Se Pb Se Pb Se Pb Se Pb Se Pb Se Pb Se Pb Se Pb Se Pb Se Pb Se Pb Se", "substrate_atoms": 132, "positions_from_the_learned_potential_A": [[1.19, 1.88, 7.12], [-2.47, 7.95, 7.48], [4.1, 7.95, 7.43], [-1.12, 10.64, 7.86], [-1.27, 3.81, 7.89], [4.43, 5.97, 8.29], [-2.37, 5.89, 8.24], [-2.4, 9.48, 8.24], [-2.57, 2.65, 8.24], [3.14, 3.95, 8.21], [-3.82, 3.91, 8.08], [-0.17, 13.12, 8.3], [-0.11, 6.18, 8.3], [-5.7, 7.54, 8.4], [0.87, 7.21, 9.24], [0.9, 3.75, 8.3], [0.87, 11.09, 8.59], [2.39, 6.36, 9.3], [-4.51, 6.34, 9.04], [0.97, 2.02, 9.64], [0.99, 8.93, 9.38], [-2.08, 8.91, 9.94], [4.56, 8.88, 9.93], [4.74, 5.83, 10.51], [-2.14, 5.75, 10.46], [0.48, 4.47, 10.91], [0.46, 11.31, 10.85], [2.68, 5.71, 11.4], [-4.24, 5.82, 11.36], [-0.64, 12.57, 11.49], [-0.71, 5.63, 11.42], [-6.23, 6.98, 11.65], [0.38, 7.04, 11.11], [2.92, 3.58, 11.63], [2.87, 10.43, 11.6], [-2.7, 9.12, 11.56], [4.06, 9.15, 11.58], [0.88, 2.39, 11.72], [0.86, 9.27, 11.67], [-3.77, 7.86, 12.21], [2.9, 7.9, 12.19], [-1.25, 9.23, 12.52], [-1.25, 2.43, 12.52], [-1.34, 12.26, 13.08], [-1.34, 5.46, 13.08], [2.43, 5.55, 13.63], [-4.37, 5.55, 13.63], [1.1, 2.97, 13.96], [1.1, 9.77, 13.96], [-4.4, 7.64, 14.49], [2.4, 7.64, 14.49], [2.36, 4.08, 14.55], [2.36, 10.88, 14.55], [-3.19, 9.67, 14.61], [3.61, 9.67, 14.61], [0.21, 0.53, 14.64], [0.21, 7.33, 14.64], [5.76, 6.12, 14.69], [-1.04, 6.12, 14.69], [-1.0, 9.35, 14.75], [-1.0, 2.55, 14.75], [-2.3, 7.23, 15.29], [4.5, 7.23, 15.29], [-0.97, 11.45, 15.62], [-0.97, 4.65, 15.62], [2.06, 4.74, 16.17], [-4.74, 4.74, 16.17], [-4.65, 7.77, 16.72], [2.15, 7.77, 16.72], [-0.43, 9.1, 17.05], [-0.43, 2.3, 17.05], [-2.55, 7.8, 17.59], [4.24, 7.8, 17.59], [0.68, 1.04, 17.65], [0.68, 7.84, 17.65], [6.27, 6.59, 17.7], [-0.53, 6.59, 17.7], [-2.87, 9.99, 17.73], [-2.87, 3.19, 17.73], [2.72, 4.44, 17.79], [-4.08, 4.44, 17.79], [-0.85, 11.2, 17.85], [-0.85, 4.4, 17.85], [3.83, 5.7, 18.38], [-2.97, 5.7, 18.38], [1.25, 4.37, 18.71], [1.25, 11.17, 18.71], [1.34, 1.34, 19.26], [1.34, 8.14, 19.26], [-2.44, 8.06, 19.81], [4.36, 8.05, 19.88], [-1.09, 10.68, 20.1], [-1.12, 3.82, 20.16], [4.41, 5.96, 20.72], [-2.42, 5.94, 20.6], [-2.35, 9.56, 20.66], [-2.38, 2.73, 20.81], [3.18, 3.93, 20.8], [-3.65, 3.91, 20.79], [-0.21, 13.08, 20.86], [-0.2, 6.28, 20.79], [-5.75, 7.46, 20.88], [1.04, 7.49, 20.88], [0.98, 4.25, 20.94], [0.99, 11.06, 20.98], [2.3, 6.37, 21.53], [-4.5, 6.35, 21.51], [0.94, 2.13, 21.81], [1.02, 8.92, 21.88], [-1.87, 9.03, 22.27], [-2.12, 2.16, 22.46], [4.69, 5.85, 23.01], [-2.14, 5.83, 22.72], [0.41, 4.5, 23.23], [0.44, 11.26, 23.31], [2.49, 5.87, 23.73], [-4.07, 5.86, 23.84], [-0.64, 12.52, 23.96], [-0.78, 5.7, 23.8], [-6.2, 6.96, 24.02], [0.43, 6.96, 24.0], [2.89, 3.74, 23.91], [2.84, 10.42, 24.23], [-2.71, 9.27, 23.79], [4.09, 9.17, 24.13], [0.92, 2.37, 23.99], [0.81, 9.14, 24.1], [-3.83, 8.0, 24.18], [2.95, 7.87, 24.6], [-1.37, 9.4, 24.89], [-1.16, 2.36, 24.94], [-1.84, 5.53, 25.17], [-2.7, 2.97, 48.86], [0.01, 1.62, 48.88], [0.01, 1.62, 45.97], [-2.71, 2.98, 45.96], [-2.71, 2.98, 42.76], [0.01, 1.62, 42.76], [0.01, 1.62, 39.67], [-2.71, 2.98, 39.67], [-2.71, 2.98, 36.59], [0.01, 1.62, 36.59], [0.01, 1.62, 33.5], [-2.71, 2.98, 33.5], [-2.69, 2.99, 30.45], [-0.0, 1.61, 30.38], [-0.26, 1.68, 27.21], [-2.85, 3.01, 27.58], [-4.06, 7.05, 48.86], [-1.35, 5.7, 48.88], [-1.35, 5.7, 45.97], [-4.07, 7.06, 45.96], [-4.07, 7.06, 42.76], [-1.35, 5.7, 42.76], [-1.35, 5.7, 39.67], [-4.07, 7.06, 39.67], [-4.07, 7.06, 36.59], [-1.35, 5.7, 36.59], [-1.35, 5.7, 33.5], [-4.07, 7.06, 33.5], [-4.02, 7.11, 30.27], [-1.32, 5.69, 30.55], [-1.32, 5.68, 27.31], [-4.11, 7.05, 27.34], [0.02, 8.41, 48.86], [2.73, 7.06, 48.88], [2.73, 7.06, 45.97], [0.01, 8.42, 45.96], [0.01, 8.42, 42.76], [2.73, 7.06, 42.76], [2.73, 7.06, 39.67], [0.01, 8.42, 39.67], [0.01, 8.42, 36.59], [2.73, 7.06, 36.59], [2.73, 7.06, 33.5], [0.01, 8.42, 33.5], [0.02, 8.37, 30.37], [2.74, 7.01, 30.37], [2.78, 7.16, 27.31], [0.22, 8.39, 27.36], [5.46, 5.69, 48.86], [1.37, 11.14, 48.88], [1.37, 11.14, 45.97], [5.45, 5.7, 45.96], [5.45, 5.7, 42.76], [1.37, 11.14, 42.76], [1.37, 11.14, 39.67], [5.45, 5.7, 39.67], [5.45, 5.7, 36.59], [1.37, 11.14, 36.59], [1.37, 11.14, 33.5], [5.45, 5.7, 33.5], [5.42, 5.7, 30.56], [1.34, 11.17, 30.42], [1.42, 11.25, 27.54], [5.46, 5.61, 26.26], [1.38, 4.33, 48.86], [-2.71, 9.78, 48.88], [-2.71, 9.78, 45.97], [1.37, 4.34, 45.96], [1.37, 4.34, 42.76], [-2.71, 9.78, 42.76], [-2.71, 9.78, 39.67], [1.37, 4.34, 39.67], [1.37, 4.34, 36.59], [-2.71, 9.78, 36.59], [-2.71, 9.78, 33.5], [1.37, 4.34, 33.5], [1.37, 4.28, 30.13], [-2.67, 9.81, 30.35], [-2.48, 9.66, 27.06], [1.38, 4.19, 26.96]], "relaxed_positions_A": [[1.19, 1.88, 7.12], [-2.47, 7.95, 7.48], [4.1, 7.95, 7.43], [-1.12, 10.64, 7.86], [-1.27, 3.81, 7.89], [4.43, 5.97, 8.29], [-2.37, 5.89, 8.24], [-2.4, 9.48, 8.24], [-2.57, 2.65, 8.24], [3.14, 3.95, 8.21], [-3.82, 3.91, 8.08], [-0.17, 13.12, 8.3], [-0.11, 6.18, 8.3], [-5.7, 7.54, 8.4], [0.87, 7.21, 9.24], [0.9, 3.75, 8.3], [0.87, 11.09, 8.59], [2.39, 6.36, 9.3], [-4.51, 6.34, 9.04], [0.97, 2.02, 9.64], [0.99, 8.93, 9.38], [-2.08, 8.91, 9.94], [4.56, 8.88, 9.93], [4.74, 5.83, 10.51], [-2.14, 5.75, 10.46], [0.48, 4.47, 10.91], [0.46, 11.31, 10.85], [2.68, 5.71, 11.4], [-4.24, 5.82, 11.36], [-0.64, 12.57, 11.49], [-0.71, 5.63, 11.42], [-6.23, 6.98, 11.65], [0.38, 7.04, 11.11], [2.92, 3.58, 11.63], [2.87, 10.43, 11.6], [-2.7, 9.12, 11.56], [4.06, 9.15, 11.58], [0.88, 2.39, 11.72], [0.86, 9.27, 11.67], [-3.77, 7.86, 12.21], [2.9, 7.9, 12.19], [-1.25, 9.23, 12.52], [-1.25, 2.43, 12.52], [-1.34, 12.26, 13.08], [-1.34, 5.46, 13.08], [2.43, 5.55, 13.63], [-4.37, 5.55, 13.63], [1.1, 2.97, 13.96], [1.1, 9.77, 13.96], [-4.4, 7.64, 14.49], [2.4, 7.64, 14.49], [2.36, 4.08, 14.55], [2.36, 10.88, 14.55], [-3.19, 9.67, 14.61], [3.61, 9.67, 14.61], [0.21, 0.53, 14.64], [0.21, 7.33, 14.64], [5.76, 6.12, 14.69], [-1.04, 6.12, 14.69], [-1.0, 9.35, 14.75], [-1.0, 2.55, 14.75], [-2.3, 7.23, 15.29], [4.5, 7.23, 15.29], [-0.97, 11.45, 15.62], [-0.97, 4.65, 15.62], [2.06, 4.74, 16.17], [-4.74, 4.74, 16.17], [-4.65, 7.77, 16.72], [2.15, 7.77, 16.72], [-0.43, 9.1, 17.05], [-0.43, 2.3, 17.05], [-2.55, 7.8, 17.59], [4.24, 7.8, 17.59], [0.68, 1.04, 17.65], [0.68, 7.84, 17.65], [6.27, 6.59, 17.7], [-0.53, 6.59, 17.7], [-2.87, 9.99, 17.73], [-2.87, 3.19, 17.73], [2.72, 4.44, 17.79], [-4.08, 4.44, 17.79], [-0.85, 11.2, 17.85], [-0.85, 4.4, 17.85], [3.83, 5.7, 18.38], [-2.97, 5.7, 18.38], [1.25, 4.37, 18.71], [1.25, 11.17, 18.71], [1.34, 1.34, 19.26], [1.34, 8.14, 19.26], [-2.43, 8.06, 19.79], [4.37, 8.05, 19.86], [-1.08, 10.67, 20.1], [-1.12, 3.81, 20.15], [4.42, 5.96, 20.73], [-2.41, 5.94, 20.6], [-2.34, 9.56, 20.65], [-2.38, 2.72, 20.8], [3.18, 3.93, 20.77], [-3.64, 3.92, 20.78], [-0.21, 13.07, 20.84], [-0.19, 6.27, 20.78], [-5.74, 7.46, 20.88], [1.04, 7.48, 20.88], [0.98, 4.23, 20.94], [1.0, 11.05, 20.99], [2.3, 6.37, 21.52], [-4.5, 6.35, 21.49], [0.94, 2.13, 21.8], [1.01, 8.91, 21.87], [-1.88, 9.01, 22.26], [-2.15, 2.13, 22.44], [4.69, 5.84, 23.01], [-2.14, 5.81, 22.71], [0.4, 4.48, 23.22], [0.42, 11.24, 23.3], [2.49, 5.87, 23.73], [-4.05, 5.86, 23.86], [-0.64, 12.51, 23.96], [-0.78, 5.69, 23.79], [-6.19, 6.94, 24.01], [0.43, 6.95, 23.97], [2.88, 3.74, 23.87], [2.84, 10.42, 24.21], [-2.71, 9.28, 23.78], [4.09, 9.17, 24.13], [0.92, 2.36, 23.99], [0.8, 9.12, 24.11], [-3.83, 8.01, 24.18], [2.94, 7.87, 24.6], [-1.37, 9.41, 24.87], [-1.15, 2.36, 24.91], [-1.85, 5.53, 25.15], [-2.7, 2.95, 48.83], [0.01, 1.6, 48.85], [0.01, 1.6, 45.94], [-2.71, 2.96, 45.93], [-2.71, 2.96, 42.74], [0.01, 1.6, 42.74], [0.01, 1.6, 39.65], [-2.71, 2.96, 39.65], [-2.71, 2.96, 36.56], [0.01, 1.6, 36.56], [0.01, 1.6, 33.47], [-2.71, 2.96, 33.47], [-2.67, 2.97, 30.45], [0.0, 1.59, 30.34], [-0.24, 1.68, 27.2], [-2.8, 2.99, 27.55], [-4.06, 7.03, 48.83], [-1.35, 5.68, 48.85], [-1.35, 5.68, 45.94], [-4.07, 7.04, 45.93], [-4.07, 7.04, 42.74], [-1.35, 5.68, 42.74], [-1.35, 5.68, 39.65], [-4.07, 7.04, 39.65], [-4.07, 7.04, 36.56], [-1.35, 5.68, 36.56], [-1.35, 5.68, 33.47], [-4.07, 7.04, 33.47], [-4.02, 7.08, 30.28], [-1.33, 5.67, 30.52], [-1.31, 5.67, 27.29], [-4.09, 7.01, 27.3], [0.02, 8.39, 48.83], [2.73, 7.04, 48.85], [2.73, 7.04, 45.94], [0.01, 8.4, 45.93], [0.01, 8.4, 42.74], [2.73, 7.04, 42.74], [2.73, 7.04, 39.65], [0.01, 8.4, 39.65], [0.01, 8.4, 36.56], [2.73, 7.04, 36.56], [2.73, 7.04, 33.47], [0.01, 8.4, 33.47], [0.01, 8.36, 30.37], [2.74, 7.01, 30.37], [2.78, 7.15, 27.32], [0.21, 8.36, 27.32], [5.46, 5.67, 48.83], [1.37, 11.12, 48.85], [1.37, 11.12, 45.94], [5.45, 5.68, 45.93], [5.45, 5.68, 42.74], [1.37, 11.12, 42.74], [1.37, 11.12, 39.65], [5.45, 5.68, 39.65], [5.45, 5.68, 36.56], [1.37, 11.12, 36.56], [1.37, 11.12, 33.47], [5.45, 5.68, 33.47], [5.43, 5.68, 30.55], [1.34, 11.15, 30.38], [1.46, 11.2, 27.51], [5.46, 5.58, 26.27], [1.38, 4.31, 48.83], [-2.71, 9.76, 48.85], [-2.71, 9.76, 45.94], [1.37, 4.32, 45.93], [1.37, 4.32, 42.74], [-2.71, 9.76, 42.74], [-2.71, 9.76, 39.65], [1.37, 4.32, 39.65], [1.37, 4.32, 36.56], [-2.71, 9.76, 36.56], [-2.71, 9.76, 33.47], [1.37, 4.32, 33.47], [1.38, 4.28, 30.19], [-2.67, 9.79, 30.31], [-2.49, 9.63, 27.04], [1.37, 4.18, 26.92]], "largest_force_eV_per_A": 0.016}, "notes_on_the_results": {"warnings": ["Y₂Ge₂O₇'s bare levels, and so the dipole, are those of its partly filled plane, and may be far from a real surface's. So may the line-up, where the crystals hardly bond.", "Spin–orbit coupling may close or invert PbSe's gap, so its edges may be out by a few tenths of an eV.", "The comparison with measurements was made on an earlier build than this pair's runs, and wasn't repeated on theirs.", "The comparison with measurements had no search of the whole zone, and took every spin–orbit shift from r²SCAN, so it doesn't test how the edges of PbSe are found here."], "why_null": "Values of other_endings that aren't known to be sound are left out."}, "run_times": ["structure search with the learned potential PET-MAD and D3 (212 atoms): 424 s on 16 vCPUs (Intel Xeon).", "r²SCAN+rVV10 potentials and edges of a bulk crystal in our DFT code, 2 runs (2 to 44 atoms): 4 to 14 s each on 16 vCPUs (AMD EPYC).", "HSE06 band edges of a bulk crystal in our DFT code (44 atoms): 17 s on 60 vCPUs (AMD EPYC).", "HSE06 band edges of a bulk crystal in our DFT code (2 atoms): 6 s on 16 vCPUs (AMD EPYC).", "r²SCAN+rVV10 relaxation of a slab in our DFT code, 3 runs (80 to 212 atoms): 78 to 1,452 s each on 16 vCPUs (AMD EPYC, Intel Xeon).", "r²SCAN+rVV10 single point of a slab in our DFT code, 3 runs (80 to 212 atoms): 45 to 253 s each on 16 vCPUs (AMD EPYC, Intel Xeon).", "structure search with the learned potential PET-MAD and D3 (212 atoms): 579 s on 16 vCPUs (AMD EPYC).", "r²SCAN+rVV10 single point of a slab in our DFT code, 2 runs (212 atoms): 179 to 401 s each on 16 vCPUs (Intel Xeon).", "r²SCAN+rVV10 single point of a slab in our DFT code, 3 runs (80 to 132 atoms): 71 to 110 s each on 8 vCPUs (Intel Xeon).", "potentials and band edges of a bulk crystal in our DFT code, in r²SCAN+rVV10, 2 runs (2 to 44 atoms): 8 to 11 s each on 16 vCPUs (AMD EPYC, Intel Xeon).", "r²SCAN+rVV10 relaxation of a slab in our DFT code (212 atoms): 716 s on 32 vCPUs (Intel Xeon).", "r²SCAN+rVV10 relaxation of a slab in our DFT code (132 atoms): 184 s on 16 vCPUs (Intel Xeon).", "energies of bare slabs, with their faces cut and relaxed, in the learned potential PET-MAD with D3 (132 atoms): 91 s on 4 vCPUs (Intel Xeon).", "HSE06 band edges of Y₂Ge₂O₇, at listed points and over the zone, in our DFT code (44 atoms): 32 s on 16 vCPUs (AMD EPYC).", "HSE06 band edges of PbSe, at listed points and over the zone, in our DFT code (2 atoms): 9 s on 16 vCPUs (Intel Xeon).", "HSE06 band edges of PbSe over the zone, without and with spin–orbit coupling, each started from r²SCAN, in our DFT code (2 atoms): 41 s on 16 vCPUs (Intel Xeon)."]}